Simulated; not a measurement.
{"formula": "FrAuSiS3", "space_group": "C2/m", "property": "effective masses", "method": {"name": "r²SCAN+rVV10 without spin–orbit coupling or phonons, as the bare bands' conductivity masses, averaged over each edge's carriers at 300 K", "program": "The DFT code and BoltzTraP2 26.3.1", "known_error": "In our tests against HSE06 with spin–orbit coupling, r²SCAN's mean masses were 8% off for the electrons of 12 semiconductors and 13% off for the holes of nine, which were mostly too light."}, "notes": ["A carrier's mass is the harmonic mean over directions.", "The distance to the next band is the least at one k-point, among the states within 0.1 eV of the edge.", "Spin–orbit coupling on its heavy atoms can change the masses markedly.", "Coordinates of k are in the reciprocal axes of the conventional cell.", "The remaining notes are on the crystal's structure and ground state.", "Nearly all the compounds of Fr from which the hull is built are copies of like elements' compounds, so a missing competing phase is likelier than usual.", "The gap in r²SCAN+rVV10 is typically 20 to 30% too narrow, by our tests."], "structure": {"cell": {"a": 13.048, "b": 7.252, "c": 7.955, "beta": 114.25}, "sites": [["Fr", "4i", 0.1639, 0, 0.7633], ["Au", "4g", 0, 0.2617, 0], ["Si", "4i", 0.439, 0, 0.6139], ["S", "4i", 0.3816, 0, 0.3156], ["S", "8j", 0.113, 0.2505, 0.3109]], "relaxed_in": "r²SCAN+rVV10", "starting_structure": "a guess, made by putting other elements into another crystal's structure, with its cell estimated from like compounds, by learned potentials and a fit to DFT's volumes"}, "values": {"electron_mass_mₑ": 0.5, "electron_masses_by_direction_mₑ": {"along b": 0.25, "along c": 0.56, "normal to the bc plane": 4.9}, "electron_density_of_states_mass_mₑ": 1.0, "effective_density_of_conduction_states_at_300_K_per_cm3": 2.5e+19, "conduction_bottom_at": "zone-boundary point k = (0, 0, 0.5)", "distance_to_the_next_conduction_band_eV": 0.51, "hole_mass_mₑ": 1.2, "hole_masses_by_direction_mₑ": {"along b": 1.1, "at 11° from c": 1.2, "at 11° from the normal to the bc plane": 1.3}, "hole_density_of_states_mass_mₑ": 1.1, "effective_density_of_valence_states_at_300_K_per_cm3": 3.1e+19, "valence_top_at": "Γ", "distance_to_the_next_valence_band_eV": 0.25}, "ground_state": {"method": "r²SCAN+rVV10", "program": "dft", "energy_above_hull_meV_per_atom": 0, "magnetic_order": "none"}, "run_times": {"this_property": ["r²SCAN+rVV10 single point with band energies, 6 runs (12 atoms, 30 k-points): from 8 s (bands at 55 k-points) to 47 s (bands at 320 k-points) on 16 vCPUs, summing to 2.9 min.", "r²SCAN+rVV10 single point with band energies (12 atoms, 30 k-points, bands at 1 k-point): 31 s on 4 vCPUs (Intel Xeon).", "BoltzTraP2, band interpolation and Boltzmann transport (12 atoms, 4 bands, 783 irreducible k-points): 37 s on 4 vCPUs (AMD EPYC).", "Together these used 50 vCPU-minutes."]}}